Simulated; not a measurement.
{"formula": "Ti5AlSn2", "space_group": "I4/mcm", "property": "magnetic ground state among collinear orders", "method": {"name": "r²SCAN", "program": "dft", "known_error": "On metals with no moment on V to Ni or in an f shell in our tests, it told rightly whether a magnet has a net moment or is an antiferromagnet in 4 of 7, gave moments to 7 of 18 that have no magnetic order, and made weak magnets' moments several times too large. Its competing phases and elements may have used any of our builds. Put on one zero, their energies agreed within 0.13 meV per atom in nine of ten, but about one magnetic run in fifty ended in another state."}, "notes": ["The moments are spins alone, and a site's is that within a sphere whose radius is about 0.4 of its atom's shortest bond.", "A label such as Ti1 counts that element's sites, in the structure's order.", "The values with spin–orbit coupling rest on a further run, with no atom moved and the spins started along c. All the others leave it out.", "r²SCAN can give a metal moments that are too large, or that the real one lacks, and can choose the wrong order."], "caution": "Some of these results are doubtful; see the notes after them.", "values": {"magnetic_order": "antiferromagnetic", "kind_of_order_is_decided_in_this_method": false, "net_moment_μB_per_formula_unit": 0.0, "site_moments_μB": {"Ti1": [0.08, -0.08], "Ti2": [0.59, -0.59]}, "with_spin_orbit": {"sizes_of_spin_moments_μB": {"Ti": {"from": 0.12, "to": 0.58}}}, "without_it_on_the_same_k_points": {"sizes_of_spin_moments_μB": {"Ti": {"from": 0.12, "to": 0.58}}}, "list_of_orders": [{"order": "spins opposed in none of the Ti2–Ti2 pairs at 3.08 Å, all of the Ti1–Ti2 pairs at 3.33 Å, all of the Ti2–Ti2 pairs at 3.37 Å and all at 4.57 Å", "energy_meV_per_magnetic_atom": -3.2}, {"order": "spins opposed in none of the Ti2–Ti2 pairs at 3.08 Å, all of the Ti1–Ti2 pairs at 3.33 Å, half of the Ti2–Ti2 pairs at 3.37 Å and half at 4.57 Å", "energy_meV_per_magnetic_atom": -0.6}, {"order": "spins opposed in none of the Ti2–Ti2 pairs at 3.08 Å, all of the Ti1–Ti2 pairs at 3.33 Å, none of the Ti2–Ti2 pairs at 3.37 Å and none at 4.57 Å with other moments on Ti", "energy_meV_per_magnetic_atom": -0.4}, {"order": "spins opposed in none of the Ti2–Ti2 pairs at 3.08 Å, all of the Ti1–Ti2 pairs at 3.33 Å, none of the Ti2–Ti2 pairs at 3.37 Å and none at 4.57 Å", "energy_meV_per_magnetic_atom": 0}]}, "structure": {"cell": {"a": 10.602, "c": 5.148}, "sites": [["Ti", "4b", 0, 0.5, 0.25], ["Ti", "16k", 0.0746, 0.2182, 0], ["Al", "4a", 0, 0, 0.25], ["Sn", "8h", 0.1646, 0.6646, 0]], "relaxed_in": "r²SCAN", "starting_structure": "a guess, made by putting other elements into another crystal's structure, and relaxing or resizing it with learned potentials"}, "ground_state": {"method": "r²SCAN", "program": "dft", "energy_above_hull_meV_per_atom": 0}, "notes_on_the_results": {"notes": ["By their coarse meshes of k-points, the list's energies can be several meV off.", "The magnetic order is undecided, since the lowest states are too close to rank with confidence. One of them has a net moment of 1.3 μB per formula unit, and the values are for another. Spins are parallel out to 3.11 Å, and opposed in all of the Ti2–Ti2 pairs at 3.36 Å and in all at 3.46 Å.", "This is the lowest state found from 75 collinear starts. The list's distances and energies, per magnetic atom, are from rougher runs with fewer k-points, on the structure relaxed from parallel spins. The order that ends lowest has none of Ti2–Ti2 at 3.08 Å, all at 3.37 Å and all at 4.57 Å opposed. With the two compared states relaxed and with the full k-points, this state lies 4.8 meV per magnetic atom below the state that parallel spins led to. Some spins of a parallel start turned over by themselves, so there is no relaxed parallel state to compare with. One of the rougher runs did end with its spins parallel (0.2 to 0.5 μB on only 4/5 of the Ti), at +2.1 on the list's scale. The list leaves out further states, from +0.5 up. The atoms that count as magnetic here are 4/5 of the Ti."]}}